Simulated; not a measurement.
{"subject": "Segregation of Ti to the Σ19 (116)[1-10] symmetric tilt boundary of Mo (bcc)", "series": ["Guests at the Σ19 (116)[1-10] symmetric tilt boundary of Mo (bcc), in which the guest changes", "Ti at the grain boundaries of Mo (bcc), in which the boundary changes", "Ti at the Σ19 (116)[1-10] symmetric tilt boundary of bcc metals, in which the host changes"], "method": "Plane-wave PAW r²SCAN, at a cutoff of 450 eV, with no spin–orbit coupling, zero-point energy or entropy. The periodic cell has 108 sites and one guest for every 0.61 nm² of the boundary, 8.2 Å from its images. Its size is fixed, and its second boundary, whose atoms are held, is 14.1 Å away. The learned potential PET-MAD proposed forms at the boundary from 30 starts. r²SCAN relaxed 7 of those forms, mostly the likeliest to be lowest. The perfect crystal, in a cell of 128 sites, was searched likewise. The starts had the guest both on sites and in holes, and an atom that it replaces goes to the perfect crystal. A guest beside a vacancy wasn't tried, and a large one may lie lower there. Relaxations ran to 0.015 eV/Å, looser than the program's default, on 6 k-points with a Gaussian smearing of 0.25 eV. Each energy is a single point on 32 k-points, at a smearing of 0.15 eV, with a search for lower electronic states, extrapolated to no smearing. In those the program solves a few k-points and interpolates to the rest, which isn't its default, and the search's trials take a coarser mesh. The other cells' meshes are about as dense. The other methods are such single points on r²SCAN's lowest structures, scaled to their own volume of Mo: PBEsol (330 eV, lengths × 0.9932) and RPBE (330 eV, lengths × 1.008). Neighbours are an element's atoms up to 1.25 times as far as its nearest. A segregation energy is a form's energy less that of the guest's lowest form in the perfect crystal, so a negative one means that the boundary binds it. Whether the guest would dissolve or precipitate isn't tested.", "known_errors": "In our tests on 14 cases in metals, twice the area moved the lowest segregation energy by 0.04 eV on average (6% of the mean size, and at most 0.20 eV), and the change in the work of separation by 0.05 eV on average (5% of the mean size, and at most 0.39 eV). Harder searches on other potentials found a form over 0.05 eV lower, in the bulk or at the boundary, in none of 40 random cases, and on the faces in 1 of 40.", "lab_check": "This sort missed its lab check, of segregation energies in metals. Differences between guests' enthalpies in one metal were off by 0.43 eV, or 139% of their measured size. The median of three of our higher-energy boundaries stood for a polycrystal. Ours is the lowest site's energy at 0 K, while a measurement is made hot, and averages over many sites.", "clean_boundary": {"method": "r²SCAN", "crystal": "bcc", "sigma": 19, "disorientation_deg": 26.53, "energy_J_m2": 2.155, "excess_volume_A": 0.3, "work_of_separation_J_m2": 4.65, "roomiest_hole_radius_A": 2.23, "roomiest_hole_radius_in_the_bulk_A": 1.76, "repeat_in_coincidence_cells": 1, "found_by": "A search of 2,052 trials on interatomic potentials, ranked by the learned PET-MAD, varied the grains' slide, the boundary's number of atoms and its repeat, at the crystal's composition. r²SCAN relaxed the lowest candidates, and this is the lowest of those that ended soundly, or the simplest that ties with it. Another form lies within 3% of its energy."}, "in_the_perfect_crystal": [{"form": "in place of Mo", "r²SCAN": {"site_without_the_guest": {"neighbours": "14 Mo at a mean 2.91 Å", "Voronoi_volume_A3": 15.6}, "guest_to_neighbours_A": {"Mo": [2.74, 2.74, 2.74, 2.74, 2.74, 2.74, 2.74, 2.74, 3.14, 3.14, 3.14, 3.14, 3.14, 3.14]}, "guest_Voronoi_volume_A3": 15.8, "largest_move_of_the_host_A": 0.01, "guest_Bader_charge_e": 1.2}}], "at_the_boundary": [{"form": "in place of Mo, 1.0 Å from the plane (the roomiest site)", "such_places_per_nm2": 3.27, "r²SCAN": {"site_without_the_guest": {"neighbours": "11 Mo at a mean 2.99 Å", "Voronoi_volume_A3": 19.6}, "guest_to_neighbours_A": {"Mo": [2.61, 2.85, 2.98, 2.98, 3.02, 3.1, 3.1, 3.13, 3.25, 3.25]}, "guest_Voronoi_volume_A3": 20.2, "largest_move_of_the_host_A": 0.1, "guest_Bader_charge_e": 1.26, "segregation_energy_eV": -0.1}}, {"form": "in place of Mo, 1.6 Å from the plane", "such_places_per_nm2": 3.27, "r²SCAN": {"site_without_the_guest": {"neighbours": "11 Mo at a mean 2.92 Å", "Voronoi_volume_A3": 18.3}, "guest_to_neighbours_A": {"Mo": [2.64, 2.81, 2.89, 2.89, 2.92, 2.96, 3.07, 3.07, 3.19, 3.19]}, "guest_Voronoi_volume_A3": 19.7, "largest_move_of_the_host_A": 0.23, "guest_Bader_charge_e": 1.23, "segregation_energy_eV": 0.05}}, {"form": "in place of Mo, 3.8 Å from the plane", "such_places_per_nm2": 3.27, "r²SCAN": {"site_without_the_guest": {"neighbours": "14 Mo at a mean 2.90 Å", "Voronoi_volume_A3": 15.5}, "guest_to_neighbours_A": {"Mo": [2.69, 2.72, 2.72, 2.72, 2.72, 2.72, 2.82, 2.84, 2.95, 3.09, 3.14, 3.14, 3.15, 3.15]}, "guest_Voronoi_volume_A3": 15.6, "largest_move_of_the_host_A": 0.02, "guest_Bader_charge_e": 1.21, "segregation_energy_eV": 0.07}}, {"form": "in place of Mo, 3.3 Å from the plane", "such_places_per_nm2": 3.27, "r²SCAN": {"site_without_the_guest": {"neighbours": "14 Mo at a mean 2.90 Å", "Voronoi_volume_A3": 15.5}, "guest_to_neighbours_A": {"Mo": [2.67, 2.69, 2.69, 2.71, 2.72, 2.72, 2.85, 2.9, 2.94, 3.06, 3.15, 3.15, 3.16, 3.16]}, "guest_Voronoi_volume_A3": 15.6, "largest_move_of_the_host_A": 0.02, "guest_Bader_charge_e": 1.21, "segregation_energy_eV": 0.08}}, {"form": "in place of Mo, 0.5 Å from the plane", "such_places_per_nm2": 3.27, "r²SCAN": {"site_without_the_guest": {"neighbours": "14 Mo at a mean 2.96 Å", "Voronoi_volume_A3": 16.9}, "guest_to_neighbours_A": {"Mo": [2.76, 2.76, 2.83, 2.83, 2.84, 2.85, 2.86, 2.92, 3.09, 3.09, 3.11, 3.12, 3.23, 3.32]}, "guest_Voronoi_volume_A3": 17.2, "largest_move_of_the_host_A": 0.06, "guest_Bader_charge_e": 1.2, "segregation_energy_eV": 0.14}}, {"form": "in place of Mo, 2.7 Å from the plane", "such_places_per_nm2": 3.27, "r²SCAN": {"site_without_the_guest": {"neighbours": "14 Mo at a mean 2.92 Å", "Voronoi_volume_A3": 15.7}, "guest_to_neighbours_A": {"Mo": [2.63, 2.7, 2.72, 2.75, 2.75, 2.78, 2.79, 2.81, 3.11, 3.11, 3.16, 3.17, 3.17, 3.21]}, "guest_Voronoi_volume_A3": 15.8, "largest_move_of_the_host_A": 0.04, "guest_Bader_charge_e": 1.19, "segregation_energy_eV": 0.14}}, {"form": "in place of Mo, 0.5 Å from the plane (the tightest site)", "such_places_per_nm2": 3.27, "r²SCAN": {"site_without_the_guest": {"neighbours": "11 Mo at a mean 2.75 Å", "Voronoi_volume_A3": 14.7}, "guest_to_neighbours_A": {"Mo": [2.53, 2.55, 2.63, 2.63, 2.65, 2.66, 2.66, 2.81, 2.9, 3.08, 3.08]}, "guest_Voronoi_volume_A3": 14.6, "largest_move_of_the_host_A": 0.04, "guest_Bader_charge_e": 0.97, "segregation_energy_eV": 0.31}}], "lowest_form": {"segregation_energy_eV": {"r²SCAN": -0.1, "PBEsol": -0.09, "RPBE": -0.11}, "agreement": "The methods agree on the sign. In r²SCAN, PBEsol and RPBE the boundary binds the guest. They span 0.02 eV, or 18% of the largest."}, "cohesion": {"method": "The cell is parted at the weakest cut that was found for the clean boundary (others may be as weak) by 13 Å of vacuum, with a dipole correction, and relaxed. The change in the work of separation is the guest's energy on the faces less that in its lowest form at the boundary (Rice and Wang's measure), so a positive one strengthens it and a negative one embrittles it. This is ideal brittle parting, with no plasticity, and it matters only as far as the guest gathers there. r²SCAN relaxed 3 of the potential's forms on the faces. Some places that would also draw an added Mo atom out of the perfect crystal aren't counted for an added guest.", "lab_check": "This sort passed its lab check, of the sign of a guest's effect on cohesion in metals. Most of those measurements are loose, and the size of the change is unchecked.", "with_the_guest_in_its_lowest_form_on_or_just_under_either_face": {"form": "in place of Mo, 0.4 Å beneath the outermost plane of a face, though open to the vacuum", "r²SCAN": {"site_without_the_guest": {"neighbours": "5 Mo at a mean 2.67 Å"}, "guest_to_neighbours_A": {"Mo": [2.67, 2.69, 2.69, 2.7, 3.09, 3.13, 3.14, 3.24, 3.24]}, "largest_move_of_the_host_A": 0.06, "guest_Bader_charge_e": 0.99, "change_in_work_function_eV": -0.01, "segregation_energy_eV": -0.22}, "change_in_work_of_separation_eV_per_guest": {"r²SCAN": -0.11, "PBEsol": -0.15, "RPBE": -0.07}, "at_this_coverage": {"r²SCAN": {"J_m2": -0.03, "percent_of_the_clean_work": -0.6}}, "agreement": "The methods agree on the sign. In r²SCAN, PBEsol and RPBE it lowers the work of separation of the boundary. They span 0.08 eV, or 53% of the largest."}, "with_the_guest_left_where_that_cut_finds_it": {"form": "in place of Mo, 0.8 Å beneath the outermost plane of a face, though open to the vacuum", "r²SCAN": {"site_without_the_guest": {"neighbours": "8 Mo at a mean 2.81 Å"}, "guest_to_neighbours_A": {"Mo": [2.68, 2.7, 2.75, 2.75, 2.8, 3.09, 3.09, 3.17, 3.18, 3.18]}, "largest_move_of_the_host_A": 0.19, "guest_Bader_charge_e": 1.09, "change_in_work_function_eV": 0.03, "segregation_energy_eV": 0.03}, "change_in_work_of_separation_eV_per_guest": {"r²SCAN": 0.14, "PBEsol": 0.11, "RPBE": 0.15}, "at_this_coverage": {"r²SCAN": {"J_m2": 0.04, "percent_of_the_clean_work": 0.8}}, "agreement": "The methods agree on the sign. In r²SCAN, PBEsol and RPBE it raises the work of this parting, which isn't the easiest. They span 0.04 eV, or 27% of the largest."}}, "structure": {"about": "The lowest form at the boundary, relaxed in r²SCAN, in Å, from the guest outwards. The boundary is normal to z.", "cell": [[4.456, 6.867, 0.0], [-4.456, 6.867, 0.0], [0.0, 0.0, 28.196]], "atoms": "Ti 0.00 0.00 0.00; Mo 0.00 -2.60 -0.25; Mo 0.00 2.45 1.44; Mo 2.25 0.35 1.92; Mo -2.25 0.35 1.92; Mo 0.00 2.39 -1.85; Mo 2.20 2.17 -0.24; Mo -2.19 2.17 -0.24; Mo 0.00 -1.79 2.56; Mo -2.24 0.31 -2.34; Mo 2.24 0.31 -2.34; Mo 2.22 -2.14 1.14; Mo -2.22 -2.14 1.14; Mo 2.21 -2.19 -1.61; Mo -2.21 -2.19 -1.61; Mo 0.00 -1.84 -2.99; Mo 0.00 0.71 3.46; Mo 0.00 0.65 -3.88; Mo 0.00 4.36 -0.24; Mo 0.00 -4.42 1.47; Mo 2.23 2.86 3.00; Mo -2.23 2.86 3.00; Mo 2.23 -1.45 4.07; Mo -2.23 -1.45 4.07; Mo 0.00 -4.53 -1.82; Mo -2.23 2.78 -3.41; Mo 2.23 2.78 -3.41; Mo 2.22 -1.51 -4.50; Mo -2.22 -1.51 -4.50; Mo 0.00 3.23 4.54; Mo 2.22 1.07 5.03; Mo -2.22 1.07 5.03; Mo 0.00 5.05 2.58; Mo 0.00 -1.09 5.57; Mo 0.00 -3.63 4.53; Mo 0.00 5.02 -2.99; Mo 0.00 3.16 -4.95; Mo -2.23 1.00 -5.46; Mo 2.23 1.00 -5.46; Mo 0.00 -1.17 -5.99; Mo 0.00 -3.71 -4.94; Mo 0.00 1.43 6.56; Mo 0.00 -6.82 0.25; Mo 0.00 -6.17 3.47; Mo 0.00 1.34 -6.98; Mo 2.23 -3.26 6.07; Mo -2.23 -3.26 6.07; Mo 0.00 -6.23 -3.90; Mo 2.23 -0.72 7.12; Mo -2.23 -0.72 7.12; Mo 2.23 -3.35 -6.49; Mo -2.23 -3.35 -6.49; Mo 2.23 -0.81 -7.53; Mo -2.23 -0.81 -7.53; Mo 0.00 5.77 5.57; Mo 0.00 -2.90 7.60; Mo 0.00 5.69 -5.99; Mo 0.00 -5.44 6.56; Mo 0.00 -2.99 -8.02; Mo 0.00 3.97 7.60; Mo 2.23 1.80 8.10; Mo -2.23 1.80 8.10; Mo 0.00 -0.37 8.63; Mo 0.00 -5.52 -6.98; Mo 0.00 3.88 -8.03; Mo 2.23 1.71 -8.52; Mo -2.23 1.71 -8.52; Mo 0.00 -0.45 -9.07; Mo 2.23 -2.53 9.15; Mo -2.23 -2.53 9.15; Mo 0.00 2.14 9.58; Mo -2.23 -2.62 -9.56; Mo 2.23 -2.62 -9.56; Mo 0.00 2.06 -10.03; Mo 2.23 0.00 10.21; Mo -2.23 0.00 10.21; Mo 0.00 -4.73 9.58; Mo 0.00 6.50 8.63; Mo 2.23 -0.10 -10.61; Mo -2.23 -0.10 -10.61; Mo 0.00 -2.14 10.68; Mo 0.00 6.42 -9.07; Mo 0.00 -4.81 -10.03; Mo 0.00 -2.26 -11.10; Mo 2.23 2.49 11.09; Mo -2.23 2.49 11.09; Mo 0.00 4.73 10.68; Mo 0.00 0.34 11.75; Mo 2.23 2.40 -11.52; Mo -2.23 2.40 -11.52; Mo 0.00 4.61 -11.10; Mo 0.00 0.25 -12.20; Mo 2.23 -1.71 12.29; Mo -2.23 -1.71 12.29; Mo 0.00 2.85 12.47; Mo 2.23 -1.85 -12.64; Mo -2.23 -1.85 -12.64; Mo 0.00 -4.01 12.47; Mo 0.00 2.76 -12.97; Mo 0.00 -6.53 11.75; Mo 0.00 -4.11 -12.97; Mo 0.00 -6.61 -12.20; Mo 0.00 -1.58 13.86; Mo 2.23 0.55 -13.81; Mo -2.23 0.55 -13.81; Mo 2.23 3.12 13.85; Mo -2.23 3.12 13.85; Mo 0.00 5.29 13.86"}, "run_times": ["relaxations with the learned potential PET-MAD, which propose the guest's sites, 3 runs (108 to 128 atoms): 98 to 109 s each on 16 vCPUs (AMD EPYC).", "r²SCAN relaxation, 18 runs (108 to 129 atoms): 177 to 1,634 s each on 8 vCPUs (AMD EPYC, Intel Xeon).", "r²SCAN single point, with a search for lower electronic states, in the DFT code, 12 runs (108 to 128 atoms): 340 to 1,199 s each on 16 vCPUs (AMD EPYC, Intel Xeon).", "r²SCAN single point, with a search for lower electronic states, in the DFT code, 2 runs (108 to 128 atoms): 35 to 53 s each on one H200.", "PBEsol stresses of the perfect crystal, for its lattice, in the DFT code (1 atoms): 5 s on 16 vCPUs (AMD EPYC).", "PBEsol single point, with a search for lower electronic states, in the DFT code, 3 runs (108 to 128 atoms): 21 to 29 s each on one H200.", "RPBE stresses of the perfect crystal, for its lattice, in the DFT code (1 atoms): 4 s on 16 vCPUs (AMD EPYC).", "RPBE single point, with a search for lower electronic states, in the DFT code, 2 runs (108 to 128 atoms): 19 to 23 s each on one H200.", "RPBE single point, with a search for lower electronic states, in the DFT code (128 atoms): 17 s on one H100.", "PBEsol single point, with a search for lower electronic states, in the DFT code, 2 runs (108 atoms): 432 to 445 s each on 8 vCPUs (AMD EPYC).", "RPBE single point, with a search for lower electronic states, in the DFT code, 2 runs (108 atoms): 703 to 1,260 s each on 8 vCPUs (Intel Xeon).", "PBEsol single point, with a search for lower electronic states, in the DFT code, 2 runs (108 atoms): 323 to 351 s each on 16 vCPUs (AMD EPYC).", "RPBE single point, with a search for lower electronic states, in the DFT code, 2 runs (108 atoms): 435 to 985 s each on 16 vCPUs (AMD EPYC, Intel Xeon)."]}